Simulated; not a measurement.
{"formula": "FrLiS", "space_group": "P4/nmm", "property": "orbital make-up of the electronic states", "method": {"name": "r²SCAN+rVV10, with Löwdin's projections of the states", "program": "our DFT code", "known_error": "In our tests on 61 crystals, our DFT code and VASP agreed within 0.05 eV on a centre and 1 point on a share nine times in ten, but another choice of orbitals often changes a share by 10 to 60% of itself, and typically moves a centre by 0.1 eV, or by 0.3 for an early metal's d and 0.7 for a metal's p."}, "notes": ["Our DFT code projects the states on free atoms' orbitals, made orthogonal by Löwdin's method, and our own script averages over energy, so counts and shares are approximate.", "A shell's centre is the mean energy of the middle 80% of its filled states, over all its element's atoms, and its marks are the means around their 10% and 90% points. Its count includes its share of the bonds, so a formally empty shell has one too.", "Energies are from the valence-band top, and states are counted down to −17 eV. A shell may have gaps between its marks, so its centre is a mean and needn't be a level. Weight in a distant band can pull a mark far out, and the centre too.", "The shares of the highest filled and the lowest empty state are means over any states that are degenerate with them. Those within 0.3 eV can differ, since a flatter band nearby can outweigh that state.", "The values leave out spin–orbit coupling.", "The remaining notes are on the crystal's structure and ground state.", "Nearly all the compounds of Fr from which the hull is built are copies of like elements' compounds, so a missing competing phase is likelier than usual.", "The gap in r²SCAN+rVV10 is typically 20 to 30% too narrow, by our tests."], "caution": "Some of these results are doubtful; see the notes after them.", "values": {"filled_shells": {"S 3p": {"electrons_per_atom": 5.4, "centre_eV": -0.86, "lower_mark_eV": -1.6, "upper_mark_eV": -0.2}}, "shares_within_0.3_eV_of_the_valence_band_top_percent": {"S 3p": 94, "the rest": 6}, "shares_within_0.3_eV_of_the_conduction_band_bottom_percent": {"S 3p": 1, "the rest": 99}, "shares_of_the_highest_filled_state_percent": {"S 3p": 96, "the rest": 4}, "shares_of_the_lowest_empty_state_percent": {"S 3p": 2, "the rest": 98}}, "structure": {"origin_choice": 2, "cell": {"a": 4.443, "c": 8.149}, "sites": [["Fr", "2c", 0.25, 0.25, 0.3374], ["Li", "2a", 0.75, 0.25, 0], ["S", "2c", 0.25, 0.25, 0.8484]], "relaxed_in": "r²SCAN+rVV10", "starting_structure": "a guess, made by putting other elements into another crystal's structure, with its cell estimated from like compounds, by learned potentials and a fit to DFT's volumes"}, "ground_state": {"method": "r²SCAN+rVV10", "program": "our DFT code", "energy_above_hull_meV_per_atom": 0, "magnetic_order": "none"}, "notes_on_the_results": {"notes": ["The rest of the states lies in shells that aren't named, such as most elements' outer s, or in no orbital, as between the atoms. At the conduction-band bottom it is so large that the named shells are a poor description. Most metals' empty p shells aren't projected on, so their neighbours' counts and shares take in part of that weight."]}, "run_times": {"this_property": ["Our DFT code, r²SCAN+rVV10 single point with density of states (6 atoms, 108 k-points, 1,183-point k-mesh for the density of states): 8 s on 16 vCPUs (Intel Xeon)."]}}